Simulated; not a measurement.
{"formula": "SrAgSn2", "space_group": "Cmcm", "property": "plasma frequency and Fermi velocity", "method": {"name": "r²SCAN", "program": "The DFT code and BoltzTraP2 26.3.1", "known_error": "In our tests on 28 metals, its plasma frequencies missed the measured ones by 13% in the median and were mostly too high, most of all in the magnets Fe and FeSn, at 1.7 and 2.6 times the measured."}, "notes": ["BoltzTraP2 interpolated the bands from 1118 irreducible k-points. The sums over the Fermi surface are at 300 K, without spin–orbit coupling. The plasma frequency is Drude's, unscreened. All electrons are taken to have one mean free path λ, which isn't calculated. Correlations that make electrons heavier are left out."], "values": {"plasma_frequency_eV": 4.56, "rms_fermi_velocity_1e5_m_per_s": 8.41, "resistivity_times_mean_free_path_1e-16_ohm_m2": 20.9, "lowest_plasma_frequency_eV": 2.08, "highest_plasma_frequency_eV": 5.48, "resistivity_times_mean_free_path_along_best_axis_1e-16_ohm_m2": 14.8, "resistivity_times_mean_free_path_along_worst_axis_1e-16_ohm_m2": 74.4}, "structure": {"cell": {"a": 4.721, "b": 20.673, "c": 4.575}, "sites": [["Sr", "4c", 0, 0.1048, 0.25], ["Ag", "4c", 0, 0.3303, 0.25], ["Sn", "4c", 0, 0.4605, 0.25], ["Sn", "4c", 0, 0.7515, 0.25]], "relaxed_in": "r²SCAN", "starting_structure": "a guess, made by putting other elements into another crystal's structure, and relaxing or resizing it with learned potentials"}, "ground_state": {"method": "r²SCAN", "program": "dft", "energy_above_hull_meV_per_atom": 5, "magnetic_order": "none"}, "notes_on_the_results": {"notes": ["The plasma frequency is 5.48 eV along a, 5.30 along c and 2.08 along b, with a root mean square of 4.56. On their own k-mesh, these sums have 0.31 states per eV and atom at the Fermi level.", "The resistivity times λ is 14.8 × 10⁻¹⁶ Ω m² along a, 16.1 along c and 74.4 along b, with a harmonic mean of 20.9."]}, "run_times": {"this_property": ["r²SCAN single point with band energies (8 atoms, 196 k-points, bands at 70 k-points): 23 s on 4 vCPUs (AMD EPYC).", "r²SCAN single point with band energies, 6 runs (8 atoms, 196 k-points): from 14 s (bands at 172 k-points) to 45 s (bands at 1,118 k-points) on 16 vCPUs (AMD EPYC), summing to 2.5 min.", "BoltzTraP2, band interpolation and Boltzmann transport, 4 runs (8 atoms, 4 bands): from 4 s (70 irreducible k-points) to 11 s (1,118 irreducible k-points) on 4 vCPUs (AMD EPYC), summing to 27 s.", "Together these used 44 vCPU-minutes."]}}